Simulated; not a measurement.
{"formula": "Rb2CdH4", "space_group": "Pnma", "property": "effective masses", "method": {"name": "r²SCAN without spin–orbit coupling or phonons, as the bare bands' conductivity masses, averaged over each edge's carriers at 300 K", "program": "The DFT code and BoltzTraP2 26.3.1", "known_error": "In our tests against HSE06 with spin–orbit coupling, r²SCAN's mean masses were 8% off for the electrons of 12 semiconductors and 13% off for the holes of nine, which were mostly too light."}, "notes": ["A carrier's mass is the harmonic mean over directions.", "The distance to the next band is the least at one k-point, among the states within 0.1 eV of the edge.", "Coordinates of k are in the reciprocal axes of the conventional cell.", "The remaining notes are on the crystal's structure and ground state.", "The gap in r²SCAN is typically 20 to 30% too narrow, by our tests."], "structure": {"cell": {"a": 8.321, "b": 6.248, "c": 11.015}, "sites": [["Rb", "4c", 0.0155, 0.25, 0.1899], ["Rb", "4c", 0.3381, 0.25, 0.9084], ["Cd", "4c", 0.2646, 0.25, 0.5811], ["H", "4c", 0.193, 0.25, 0.4232], ["H", "4c", 0.4828, 0.25, 0.59], ["H", "8d", 0.1835, 0.0106, 0.6538]], "relaxed_in": "r²SCAN", "starting_structure": "a guess, made by putting other elements into another crystal's structure, and relaxing or resizing it with learned potentials"}, "values": {"electron_mass_mₑ": 0.73, "electron_masses_by_direction_mₑ": {"along a": 0.54, "along b": 0.57, "along c": 1.9}, "electron_density_of_states_mass_mₑ": 1.5, "effective_density_of_conduction_states_at_300_K_per_cm3": 4.5e+19, "conduction_bottom_at": "near k = (0, 0.33, 0)", "distance_to_the_next_conduction_band_eV": 0.0, "hole_mass_mₑ": 2.2, "hole_masses_by_direction_mₑ": {"along a": 1.3, "along b": 2.5, "along c": 5.4}, "hole_density_of_states_mass_mₑ": 3.7, "effective_density_of_valence_states_at_300_K_per_cm3": 1.8e+20, "valence_top_at": "near k = (0, 0.21, 0)", "distance_to_the_next_valence_band_eV": 0.0}, "ground_state": {"method": "r²SCAN", "program": "dft", "energy_above_hull_meV_per_atom": 0, "magnetic_order": "none"}, "run_times": {"this_property": ["r²SCAN single point with band energies, 6 runs (28 atoms, 16 k-points): from 14 s (bands at 26 k-points) to 58 s (bands at 158 k-points) on 16 vCPUs (Intel Xeon), summing to 4.0 min.", "r²SCAN single point with band energies (28 atoms, 16 k-points, bands at 2 k-points): 17 s on 4 vCPUs (Intel Xeon).", "BoltzTraP2, band interpolation and Boltzmann transport (28 atoms, 13 bands, 550 irreducible k-points): 9 s on 4 vCPUs (AMD EPYC).", "Together these used 66 vCPU-minutes."]}}